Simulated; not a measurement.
{"series": "Reactions of MoBr4 in the gas: abstraction at Mo–Br", "what_changes": "the other molecule", "about": "These values are gathered from the members' own records, and the series may have further members that aren't given here. A pair of members is compared in the methods that have both. The methods disagree on it if two put it in opposite orders, each by more than any stated margin, and it's otherwise too close to tell if one is within that margin. Signs are counted likewise. A percentage is null where the mean size is within the margin. Agreement between methods doesn't show that they're right.", "quantities": [{"quantity": "the reaction's enthalpy at 298 K, in kJ/mol", "methods_and_checks": ["Single points in def2-TZVPD in PySCF, on ωB97X-D3(BJ) structures (or in a few cases ωB97X-V's) that the learned potential OrbMol-v2 proposed, with harmonic thermal terms. Each is one reaction of free molecules in the gas, which was listed by rule, and the pair may react faster in another way. Against measurements on small molecules, ωB97M-V missed three of our five marks. Its reaction enthalpies are off by 7 kJ/mol on average (8%) in 27 cases with no transition metal, which passed, and by 20 (24%) in 14 with one, which missed. Its 16 rates of abstraction are off threefold on average, which passed. Its 12 other rates are off twentyfold, and their changes between like cases by 106%, which missed. The worst are its only two of transition metals: Ti(NMe2)4 with NH3 is ten million times too slow, for no known reason, and Fe(CO)4 with H2, which changes spin, 20,000 times too fast. Its 20 activation energies are off by 7 kJ/mol (42%), which missed. In that order CCSD(T), which lacks that Ti case, is off by 6%, 16%, elevenfold, eightfold and 21%. Four more cases have no calculated rate. Nearly all the rates are of silanes and germanes, and none is of Mo, W, Ru, Rh or Ir, nor of an exchange between centres, a silylation, an addition to an oxo or a transfer of O."], "members": [{"member": "MoBr4 + CH3 → MoBr3 + CH3Br (MoBr4 as a triplet) (MoBr3 as a quartet)", "ωB97M-V": -33.2, "PW6B95-D3(BJ)": -9.9, "PBE0-D3(BJ)": -11.5, "r²SCAN-D4": 18.6}, {"member": "MoBr4 + H → MoBr3 + HBr (MoBr4 as a triplet) (MoBr3 as a quartet)", "ωB97M-V": -101.3, "PW6B95-D3(BJ)": -76.0, "PBE0-D3(BJ)": -75.5, "r²SCAN-D4": -64.6}, {"member": "MoBr4 + SiCl3 → MoBr3 + SiBrCl3 (MoBr4 as a triplet) (MoBr3 as a quartet)", "note": "Its own record has doubts.", "ωB97M-V": -126.6, "PW6B95-D3(BJ)": -90.9, "PBE0-D3(BJ)": -93.7, "r²SCAN-D4": -73.7}, {"member": "MoBr4 + SiH3 → MoBr3 + SiH3Br (MoBr4 as a triplet) (MoBr3 as a quartet)", "note": "Its own record has doubts.", "ωB97M-V": -128.4, "PW6B95-D3(BJ)": -99.2, "PBE0-D3(BJ)": -98.4, "r²SCAN-D4": -78.6}], "agreement": {"margin": 4.0, "all methods": {"on_each_member's_sign": {"agree": 3, "disagree": 1}, "on_each_pair's_order": {"agree": 5, "disagree": 0, "too_close_to_tell": 1}}, "PW6B95-D3(BJ) against ωB97M-V": {"on_each_member's_sign": {"agree": 4, "disagree": 0}, "on_each_pair's_order": {"agree": 5, "disagree": 0, "too_close_to_tell": 1}, "mean_difference": 28.4, "mean_absolute_difference_as_percent_of_the_mean_size": 29.1, "mean_absolute_difference_in_changes_between_members_as_percent_of_their_mean_size": 13.2}, "PBE0-D3(BJ) against ωB97M-V": {"on_each_member's_sign": {"agree": 4, "disagree": 0}, "on_each_pair's_order": {"agree": 5, "disagree": 0, "too_close_to_tell": 1}, "mean_difference": 27.6, "mean_absolute_difference_as_percent_of_the_mean_size": 28.3, "mean_absolute_difference_in_changes_between_members_as_percent_of_their_mean_size": 12.2}, "r²SCAN-D4 against ωB97M-V": {"on_each_member's_sign": {"agree": 3, "disagree": 1}, "on_each_pair's_order": {"agree": 5, "disagree": 0, "too_close_to_tell": 1}, "mean_difference": 47.8, "mean_absolute_difference_as_percent_of_the_mean_size": 49.1, "mean_absolute_difference_in_changes_between_members_as_percent_of_their_mean_size": 16.3}}}, {"quantity": "the enthalpy of the fastest path's highest saddle over the free reactants at 298 K, in kJ/mol", "methods_and_checks": ["Single points in def2-TZVPD in PySCF, on ωB97X-D3(BJ) structures (or in a few cases ωB97X-V's) that the learned potential OrbMol-v2 proposed, with harmonic thermal terms. Each is one reaction of free molecules in the gas, which was listed by rule, and the pair may react faster in another way. Against measurements on small molecules, ωB97M-V missed three of our five marks. Its reaction enthalpies are off by 7 kJ/mol on average (8%) in 27 cases with no transition metal, which passed, and by 20 (24%) in 14 with one, which missed. Its 16 rates of abstraction are off threefold on average, which passed. Its 12 other rates are off twentyfold, and their changes between like cases by 106%, which missed. The worst are its only two of transition metals: Ti(NMe2)4 with NH3 is ten million times too slow, for no known reason, and Fe(CO)4 with H2, which changes spin, 20,000 times too fast. Its 20 activation energies are off by 7 kJ/mol (42%), which missed. In that order CCSD(T), which lacks that Ti case, is off by 6%, 16%, elevenfold, eightfold and 21%. Four more cases have no calculated rate. Nearly all the rates are of silanes and germanes, and none is of Mo, W, Ru, Rh or Ir, nor of an exchange between centres, a silylation, an addition to an oxo or a transfer of O."], "members": [{"member": "MoBr4 + CH3 → MoBr3 + CH3Br (MoBr4 as a triplet) (MoBr3 as a quartet)", "ωB97M-V": 24.8, "PW6B95-D3(BJ)": 14.0, "PBE0-D3(BJ)": 11.3, "r²SCAN-D4": 11.4}, {"member": "MoBr4 + H → MoBr3 + HBr (MoBr4 as a triplet) (MoBr3 as a quartet)", "ωB97M-V": 16.0, "PW6B95-D3(BJ)": 6.2, "PBE0-D3(BJ)": 2.0, "r²SCAN-D4": -11.9}, {"member": "MoBr4 + SiCl3 → MoBr3 + SiBrCl3 (MoBr4 as a triplet) (MoBr3 as a quartet)", "note": "Its own record has doubts.", "ωB97M-V": -34.8, "PW6B95-D3(BJ)": -28.4, "PBE0-D3(BJ)": -24.0, "r²SCAN-D4": -1.7}, {"member": "MoBr4 + SiH3 → MoBr3 + SiH3Br (MoBr4 as a triplet) (MoBr3 as a quartet)", "note": "Its own record has doubts.", "ωB97M-V": -68.5, "PW6B95-D3(BJ)": -63.2, "PBE0-D3(BJ)": -58.5, "r²SCAN-D4": -37.9}], "agreement": {"margin": 4.0, "all methods": {"on_each_member's_sign": {"agree": 2, "disagree": 1, "too_close_to_tell": 1}, "on_each_pair's_order": {"agree": 5, "disagree": 1}}, "PW6B95-D3(BJ) against ωB97M-V": {"on_each_member's_sign": {"agree": 4, "disagree": 0}, "on_each_pair's_order": {"agree": 6, "disagree": 0}, "mean_difference": -2.23, "mean_absolute_difference_as_percent_of_the_mean_size": 22.4, "mean_absolute_difference_in_changes_between_members_as_percent_of_their_mean_size": 20.2}, "PBE0-D3(BJ) against ωB97M-V": {"on_each_member's_sign": {"agree": 3, "disagree": 0, "too_close_to_tell": 1}, "on_each_pair's_order": {"agree": 6, "disagree": 0}, "mean_difference": -1.68, "mean_absolute_difference_as_percent_of_the_mean_size": 33.5, "mean_absolute_difference_in_changes_between_members_as_percent_of_their_mean_size": 29.6}, "r²SCAN-D4 against ωB97M-V": {"on_each_member's_sign": {"agree": 2, "disagree": 1, "too_close_to_tell": 1}, "on_each_pair's_order": {"agree": 5, "disagree": 1}, "mean_difference": 5.6, "mean_absolute_difference_as_percent_of_the_mean_size": 72.9, "mean_absolute_difference_in_changes_between_members_as_percent_of_their_mean_size": 68.6}}}]}